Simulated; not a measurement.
{"series": "Local modes of Hf_In–O_i in bixbyite In₂O₃, by charge", "what_changes": "the charge", "about": "These values are gathered from the members' own records, and the series may have further members that aren't given here. A pair of members is compared in the methods that have both. The methods disagree on it if two put it in opposite orders, each by more than any stated margin, and it's otherwise too close to tell if one is within that margin. Signs are counted likewise. A percentage is null where the mean size is within the margin. Agreement between methods doesn't show that they're right.", "quantities": [{"quantity": "the harmonic wavenumber of the highest local vibrational mode of the defect's light atoms and their neighbours, in cm⁻¹", "methods_and_checks": ["Plane-wave PAW DFT in VASP, by finite displacements, in cells of 64 to 224 sites. Each method relaxes the defect itself, on one fixed lattice. A mode counts as local only outside the host's phonon bands, so a defect with none may still vibrate faster than one whose mode lies in a gap between them. Another method's value is for the mode that is highest in r²SCAN, though it may not be that method's own highest. It's r²SCAN's value times their ratio, which may be from a smaller cell or fewer k-points. A small v is a vacancy. For modes of heavier atoms, r²SCAN passed a check against 45 measured lines in semiconductors, with none in an oxide. It found no mode for one. Its harmonic values of the rest were 2.0% off on average and 9% at worst, and its changes between defects in one host were 8% off, with the right sign in 269 of the 270 that were over 3%. HSE06 was about 2% off, and PBEsol and RPBE 3 to 4% too low."], "members": [{"member": "-1", "note": "In r²SCAN it lies 18% above the host's phonon bands. The light atom with the largest share is O (34%), which is nearest to Hf at 2.02 Å and In at 2.15 Å.", "r²SCAN": 739.0, "PBEsol": 716.0, "RPBE": 722.0}, {"member": "+1", "note": "In r²SCAN it lies 46% above the host's phonon bands. The light atom with the largest share is O (49%), which is nearest to O at 1.48 Å and Hf at 2.08 Å.", "r²SCAN": 916.0, "HSE06": 1003.0, "PBEsol": 907.0, "RPBE": 881.0}], "agreement": {"margin": 10.0, "all methods": {"on_each_member's_sign": {"agree": 2, "disagree": 0}, "on_each_pair's_order": {"agree": 1, "disagree": 0}}, "PBEsol against r²SCAN": {"on_each_member's_sign": {"agree": 2, "disagree": 0}, "on_each_pair's_order": {"agree": 1, "disagree": 0}, "mean_difference": -16.0, "mean_absolute_difference_as_percent_of_the_mean_size": 1.9, "mean_absolute_difference_in_changes_between_members_as_percent_of_their_mean_size": 7.9}, "RPBE against r²SCAN": {"on_each_member's_sign": {"agree": 2, "disagree": 0}, "on_each_pair's_order": {"agree": 1, "disagree": 0}, "mean_difference": -26.0, "mean_absolute_difference_as_percent_of_the_mean_size": 3.1, "mean_absolute_difference_in_changes_between_members_as_percent_of_their_mean_size": 10.2}}}]}